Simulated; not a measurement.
{"material": "Cmce Ga(111) on R3m InSe(0001)", "family": "metals on semiconductors and insulators", "design": {"substrate": "InSe R3m", "film": "Ga", "fit": 1}, "method": "One abrupt interface between two stoichiometric slabs in vacuum, at 0 K, with the film strained to the substrate. Indices are on the axes of each space group's standard setting. Each crystal was relaxed beforehand in r²SCAN+rVV10 in VASP. The learned potential PET-MAD ranked its faces and endings, and with D3 chose the arrangement, and but for magnetic metals and some other magnets set the film's thinning and inner displacements and each slab's far face, which DFT holds as they are. r²SCAN+rVV10 in our DFT code (PAW, 480 eV, dipole correction) relaxed up to 6 Å on each side of the interface, and the same atoms of each slab alone, for up to three pairs of endings. The values are those of the pair with the highest work of separation less the cost of its two cuts, which is the potential's less what the bare slabs gain in DFT. Band edges are those of the unstrained bulk crystals in HSE06, plus any spin–orbit shift from r²SCAN in VASP, lined up by the atoms' potentials in each slab's middle, and followed to the interface along any field there.", "check_against_measurements": {"summary": "The barriers were compared with published measurements on 249 pairs, whatever face was measured and with a pair's two barriers related by its measured gap, and were 0.45 eV off for electrons and 0.53 for holes (root mean square), with the largest misses on wide gaps. Their differences between two substrates under one metal beat predicting none, though for electrons only narrowly without the gaps of over 5 eV, but those between two metals on one substrate didn't: they were 0.44 eV off against 0.38, though 70% of those measured at 0.2 eV or more had the right sign. The works were compared with those of 62 pairs, mostly from liquid drops on ceramics or glass and then raised by 28% (the median by which the solid metals' calculated surface energies exceed their liquids' measured surface tensions), and were 0.76 J/m² too high on average, most of all on nitrides, SiC and diamond, and their differences were worse than predicting none (1.04 against 0.54 J/m²). The dipole is unchecked. Where two metals' barriers were calculated to differ by 0.65 eV or more, the measured difference was typically a third of that, so a ranking of metals is the calculation's, and may not hold in real contacts. The 25 electron barriers that were calculated at 0.6 eV or less, with 1.5 eV or more for holes, were 0.5 eV too low on average. About a fifth of the library was added after this comparison: most of its magnets, ordered alloys and semimetals, every crystal of over 24 atoms, and those with Pr, Nd or a noble gas. Eleven electron barriers with those metals, seven of them Cr's, were then 0.77 eV off, or 0.43 without Cr on BN, which was 2.2 eV too low. Three more were stopped unfinished.", "properties": {"electron barrier": {"bar": "missed, with an error in a change of substrate of 0.63 eV, against a bar of 0.40 and 1.31 for predicting no change", "least_change_taken_as_resolved": "0.65 eV"}, "hole barrier": {"bar": "missed, with an error in a change of substrate of 0.80 eV, against a bar of 0.40 and 1.71 for predicting no change", "least_change_taken_as_resolved": "0.8 eV"}}, "failed": {"a barrier's change between two metals on one substrate": "an error of 0.44 eV, against a bar of 0.40 and 0.38 for predicting no change", "work of separation": "an error in a change of 1.04 J/m², against a bar of 0.45 and 0.54 for predicting no change"}}, "known_limit": "Against measurements of liquid metals on crystals with a gap, this method's works of separation did worse than predicting no change. They are those of ideal, clean faces, and can be many times the measured ones, above all on diamond, SiC and nitrides. Our DFT code often warns that a k-mesh, which is shifted off Γ, lacks the crystal's symmetry. For 107 bulk crystals with that warning, the HSE06 gaps were within 0.1 eV of VASP's. Its effect on the slabs is untested.", "warnings": ["Nothing tests how far the two crystals would react in time, or whether this interface could be grown. Other faces, endings or oxygen contents can give very different values."], "caution": "Some of these results are doubtful; see the notes after them.", "substrate": {"formula": "InSe", "space_group": "R3m", "lattice_lengths_A": [4.022, 4.022, 25.297], "face": "(0001)", "cells_in_the_ending": 1, "outer_planes_before_relaxing": "Se, In at 1.3 Å", "on_the_relaxed_bare_face": "each element's outermost atom lies at a depth of 0.0 Å for Se and 1.3 Å for In", "hse06_gap_eV": 1.12, "r2scan_rvv10_gap_without_spin_orbit_coupling_eV": 0.8, "spin_orbit_coupling_included": true, "bare_ionisation_energy_eV": 5.68, "bare_electron_affinity_eV": 4.55}, "film": {"formula": "Ga", "space_group": "Cmce", "lattice_lengths_A": [4.465, 7.564, 4.483], "face": "(111)", "cells_in_the_ending": 1, "outer_planes_before_relaxing": "Ga, Ga at 0.5 Å, Ga at 0.9 Å, Ga at 1.4 Å", "note": "The lattice lengths are the unstrained crystal's, and the bare levels the strained film's.", "bare_work_function_eV": 4.47}, "fit": "5 cells of Ga(111) on 9 of InSe(0001), with [1-32] along [1-210], in 126.1 Å² and 188 atoms; the film is strained by +2.2% and −4.9% in the plane and +1.4% along its normal", "values": {"electron_barrier_eV": -0.22, "hole_barrier_eV": 1.34, "work_of_separation_J_per_m2": 0.34, "shortest_distance_across_A": 2.65, "interface_dipole_eV": 0.13}, "standard_errors": {"electron_barrier_eV": 0.22, "hole_barrier_eV": 0.22, "interface_dipole_eV": 0.22}, "definitions": {"electron_barrier_eV": "The substrate's conduction edge less the Fermi level.", "hole_barrier_eV": "The Fermi level less the substrate's valence edge.", "work_of_separation_J_per_m2": "The energy to part the interface into two relaxed slabs, with the film still strained.", "shortest_distance_across_A": "The shortest distance between an atom of the substrate and one of the film.", "interface_dipole_eV": "How far joining raises the film's levels against the substrate's, from where a common vacuum level puts them.", "standard_errors": "Rough allowances for tied endings, a field in a slab, charge in r²SCAN's bands or a semimetal's gap on the k-mesh. They aren't statistical, and leave out the method's own error."}, "search": ["the learned potential PET-MAD, with D3's dispersion, relaxed 32 placings, and has a work of separation of 0.47 J/m² for this one", "InSe ends, before relaxing and in one cell of its face, in Se, In at 1.3 Å", "Ga ends, before relaxing and in one cell of its face, in Ga, Ga at 0.5 Å, Ga at 0.9 Å, Ga at 1.4 Å"], "other_endings": [], "bonding": "shortest distance across 2.65 Å (Ga–Se, the film's atom first); contacts within 1.17 times their covalent radii and 0.7 Å of both atoms' shortest: Ga–Se 2.4 per nm² at 2.65–2.79 Å", "structure": {"cell_A": [[12.066, 0.0, 0.0], [-6.033, 10.449, 0.0], [0.0, 0.0, 48.0]], "symbols": "Se In In Se Se In In Se Se In In Se Se In In Se Se In In Se Se In In Se Se In In Se Se In In Se Se In In Se Se In In Se Se In In Se Se In In Se Se In In Se Se In In Se Se In In Se Se In In Se Se In In Se Se In In Se Se In In Se Se In In Se Se In In Se Se In In Se Se In In Se Se In In Se Se In In Se Se In In Se Se In In Se Ga Ga Ga Ga Ga Ga Ga Ga Ga Ga Ga Ga Ga Ga Ga Ga Ga Ga Ga Ga Ga Ga Ga Ga Ga Ga Ga Ga Ga Ga Ga Ga Ga Ga Ga Ga Ga Ga Ga Ga Ga Ga Ga Ga Ga Ga Ga Ga Ga Ga Ga Ga Ga Ga Ga Ga Ga Ga Ga Ga Ga Ga Ga Ga Ga Ga Ga Ga Ga Ga Ga Ga Ga Ga Ga Ga Ga Ga Ga Ga", "substrate_atoms": 108, "positions_from_the_learned_potential_A": [[2.02, 3.49, 6.6], [0.0, 2.33, 7.87], [-0.0, 2.32, 10.67], [4.02, 0.0, 11.94], [-0.0, 2.32, 15.04], [2.01, 1.16, 16.31], [2.01, 1.16, 19.1], [0.0, 2.32, 20.37], [2.01, 1.16, 23.47], [6.03, 10.45, 24.73], [10.04, 3.47, 27.52], [2.0, 1.13, 28.86], [0.0, 6.97, 6.6], [-2.01, 5.81, 7.87], [-2.01, 5.81, 10.67], [2.01, 3.48, 11.94], [-2.01, 5.81, 15.04], [0.0, 4.64, 16.31], [0.0, 4.64, 19.1], [-2.01, 5.81, 20.37], [-0.0, 4.64, 23.47], [-2.01, 3.48, 24.72], [-3.99, 6.96, 27.52], [0.07, 4.64, 28.79], [4.03, 0.01, 6.6], [-4.02, 9.29, 7.87], [-4.02, 9.29, 10.67], [0.0, 6.97, 11.94], [-4.02, 9.29, 15.04], [-2.01, 8.13, 16.31], [-2.01, 8.13, 19.1], [-4.02, 9.29, 20.37], [-2.01, 8.13, 23.47], [8.04, 6.97, 24.73], [-0.01, 0.03, 27.53], [-1.99, 8.11, 28.88], [6.04, 3.49, 6.6], [4.03, 2.33, 7.87], [4.02, 2.32, 10.67], [8.04, 0.0, 11.94], [4.02, 2.32, 15.04], [6.03, 1.16, 16.31], [6.03, 1.16, 19.1], [4.02, 2.32, 20.37], [6.03, 1.16, 23.47], [4.02, 0.0, 24.74], [2.12, 3.43, 27.54], [5.99, 1.13, 28.92], [4.03, 6.97, 6.6], [2.02, 5.81, 7.87], [2.01, 5.81, 10.67], [6.03, 3.48, 11.94], [2.01, 5.81, 15.04], [4.02, 4.64, 16.31], [4.02, 4.64, 19.1], [2.01, 5.81, 20.37], [4.02, 4.64, 23.47], [2.01, 3.48, 24.73], [-0.05, 6.98, 27.48], [4.05, 4.65, 28.91], [8.05, 0.01, 6.6], [0.0, 9.29, 7.87], [0.0, 9.29, 10.67], [4.02, 6.97, 11.94], [-0.0, 9.29, 15.04], [2.01, 8.13, 16.31], [2.01, 8.13, 19.1], [0.0, 9.29, 20.37], [2.01, 8.13, 23.47], [-0.01, 6.96, 24.7], [-2.03, 10.42, 27.54], [2.03, 8.14, 28.68], [-2.01, 3.49, 6.6], [8.05, 2.33, 7.87], [8.04, 2.32, 10.67], [12.07, 0.0, 11.94], [8.04, 2.32, 15.04], [10.06, 1.16, 16.31], [10.06, 1.16, 19.1], [8.04, 2.32, 20.37], [10.06, 1.16, 23.47], [8.04, 0.01, 24.73], [6.06, 3.48, 27.58], [10.06, 1.19, 28.88], [-4.02, 6.97, 6.6], [6.04, 5.81, 7.87], [6.03, 5.81, 10.67], [10.06, 3.48, 11.94], [6.03, 5.81, 15.04], [8.04, 4.64, 16.31], [8.04, 4.64, 19.1], [6.03, 5.81, 20.37], [8.04, 4.64, 23.47], [6.03, 3.48, 24.75], [4.12, 6.93, 27.52], [8.08, 4.66, 28.86], [0.0, 0.01, 6.6], [4.03, 9.29, 7.87], [4.02, 9.29, 10.67], [8.04, 6.97, 11.94], [4.02, 9.29, 15.04], [6.03, 8.13, 16.31], [6.03, 8.13, 19.1], [4.02, 9.29, 20.37], [6.03, 8.13, 23.47], [4.03, 6.96, 24.72], [8.06, 0.1, 27.53], [6.1, 8.16, 28.87], [-1.62, 8.51, 41.4], [6.3, 8.91, 41.14], [1.44, 0.69, 40.93], [-3.57, 7.85, 40.09], [-4.95, 9.61, 38.65], [-0.42, 8.03, 38.35], [-2.78, 8.26, 37.63], [2.88, 0.44, 37.22], [-3.26, 6.45, 35.77], [-3.59, 9.07, 35.18], [6.07, 9.37, 34.71], [-1.47, 7.77, 34.23], [-2.78, 9.61, 32.63], [5.5, 10.33, 32.19], [-0.56, 8.49, 31.73], [-4.76, 8.84, 31.32], [3.21, 4.33, 41.4], [-0.94, 4.73, 41.14], [0.23, 6.96, 40.93], [1.26, 3.67, 40.09], [-0.13, 5.43, 38.65], [4.41, 3.85, 38.35], [2.05, 4.08, 37.63], [1.67, 6.71, 37.22], [1.54, 2.19, 35.82], [1.15, 4.86, 35.29], [-1.21, 5.16, 34.64], [3.32, 3.48, 34.4], [2.02, 5.16, 32.82], [-1.68, 6.17, 32.12], [4.33, 4.32, 31.91], [0.13, 4.62, 31.37], [6.83, 6.42, 41.4], [2.68, 6.82, 41.14], [3.85, 9.05, 40.93], [4.88, 5.76, 40.09], [3.49, 7.52, 38.65], [8.03, 5.94, 38.35], [5.67, 6.17, 37.63], [5.29, 8.8, 37.22], [5.18, 4.33, 35.75], [4.79, 6.99, 35.27], [2.41, 7.15, 34.56], [6.98, 5.64, 34.35], [5.78, 7.52, 32.9], [1.88, 8.45, 31.34], [7.95, 6.41, 31.89], [3.63, 6.88, 32.0], [-0.41, 2.24, 41.4], [7.5, 2.64, 41.14], [8.68, 4.87, 40.93], [9.71, 1.58, 40.09], [8.32, 3.34, 38.65], [0.79, 1.76, 38.35], [10.5, 1.99, 37.63], [-1.95, 4.62, 37.22], [9.96, 0.18, 35.78], [9.6, 2.81, 35.25], [7.23, 3.01, 34.58], [-0.28, 1.5, 34.35], [-1.52, 3.28, 32.8], [6.76, 4.21, 32.07], [0.67, 2.1, 31.85], [8.49, 2.54, 31.73], [8.03, 0.15, 41.4], [3.88, 0.55, 41.14], [5.06, 2.78, 40.93], [0.05, 9.94, 40.09], [4.7, 1.25, 38.65], [3.2, 10.12, 38.35], [0.84, 10.35, 37.63], [6.5, 2.53, 37.22], [0.36, 8.47, 35.73], [5.99, 0.68, 35.33], [3.65, 0.92, 34.6], [2.2, 9.7, 34.31], [6.91, 0.95, 32.94], [3.12, 2.05, 32.12], [9.11, 0.06, 31.87], [5.04, 0.64, 31.42]], "relaxed_positions_A": [[2.02, 3.49, 6.6], [0.0, 2.33, 7.87], [0.0, 2.32, 10.67], [4.02, 0.0, 11.94], [0.0, 2.32, 15.04], [2.01, 1.16, 16.31], [2.01, 1.16, 19.1], [0.0, 2.32, 20.37], [2.01, 1.16, 23.47], [6.03, 10.45, 24.73], [10.04, 3.45, 27.52], [2.02, 1.12, 28.82], [0.0, 6.97, 6.6], [-2.01, 5.81, 7.87], [-2.01, 5.81, 10.67], [2.01, 3.48, 11.94], [-2.01, 5.81, 15.04], [0.0, 4.64, 16.31], [0.0, 4.64, 19.1], [-2.01, 5.81, 20.37], [0.0, 4.64, 23.47], [-2.01, 3.48, 24.73], [-4.0, 6.96, 27.54], [0.05, 4.63, 28.76], [4.03, 0.01, 6.6], [-4.02, 9.29, 7.87], [-4.02, 9.29, 10.67], [0.0, 6.97, 11.94], [-4.02, 9.29, 15.04], [-2.01, 8.13, 16.31], [-2.01, 8.13, 19.1], [-4.02, 9.29, 20.37], [-2.01, 8.13, 23.47], [8.04, 6.97, 24.74], [0.0, -0.0, 27.52], [-1.99, 8.11, 28.88], [6.04, 3.49, 6.6], [4.03, 2.33, 7.87], [4.02, 2.32, 10.67], [8.04, 0.0, 11.94], [4.02, 2.32, 15.04], [6.03, 1.16, 16.31], [6.03, 1.16, 19.1], [4.02, 2.32, 20.37], [6.03, 1.16, 23.47], [4.03, -0.0, 24.74], [2.1, 3.42, 27.52], [6.01, 1.13, 28.88], [4.03, 6.97, 6.6], [2.02, 5.81, 7.87], [2.01, 5.81, 10.67], [6.03, 3.48, 11.94], [2.01, 5.81, 15.04], [4.02, 4.64, 16.31], [4.02, 4.64, 19.1], [2.01, 5.81, 20.37], [4.02, 4.64, 23.47], [2.02, 3.48, 24.73], [-0.06, 6.97, 27.48], [4.05, 4.62, 28.88], [8.05, 0.01, 6.6], [0.0, 9.29, 7.87], [0.0, 9.29, 10.67], [4.02, 6.97, 11.94], [0.0, 9.29, 15.04], [2.01, 8.13, 16.31], [2.01, 8.13, 19.1], [0.0, 9.29, 20.37], [2.01, 8.13, 23.47], [-0.01, 6.97, 24.71], [-2.02, 10.41, 27.54], [2.03, 8.12, 28.62], [-2.01, 3.49, 6.6], [8.05, 2.33, 7.87], [8.04, 2.32, 10.67], [12.07, 0.0, 11.94], [8.04, 2.32, 15.04], [10.06, 1.16, 16.31], [10.06, 1.16, 19.1], [8.04, 2.32, 20.37], [10.06, 1.16, 23.47], [8.04, 0.01, 24.73], [6.07, 3.48, 27.56], [10.08, 1.16, 28.84], [-4.02, 6.97, 6.6], [6.04, 5.81, 7.87], [6.03, 5.81, 10.67], [10.06, 3.48, 11.94], [6.03, 5.81, 15.04], [8.04, 4.64, 16.31], [8.04, 4.64, 19.1], [6.03, 5.81, 20.37], [8.04, 4.64, 23.47], [6.03, 3.48, 24.75], [4.14, 6.9, 27.51], [8.08, 4.65, 28.84], [0.0, 0.01, 6.6], [4.03, 9.29, 7.87], [4.02, 9.29, 10.67], [8.04, 6.97, 11.94], [4.02, 9.29, 15.04], [6.03, 8.13, 16.31], [6.03, 8.13, 19.1], [4.02, 9.29, 20.37], [6.03, 8.13, 23.47], [4.02, 6.96, 24.73], [8.06, 0.09, 27.51], [6.08, 8.15, 28.86], [-1.61, 8.56, 41.49], [6.3, 8.96, 41.23], [1.44, 0.74, 41.02], [-3.56, 7.9, 40.18], [-4.95, 9.66, 38.74], [-0.41, 8.08, 38.44], [-2.77, 8.31, 37.72], [2.88, 0.49, 37.31], [-3.28, 6.5, 35.83], [-3.57, 9.09, 35.26], [6.09, 9.38, 34.81], [-1.45, 7.79, 34.24], [-2.78, 9.65, 32.73], [5.44, 10.27, 32.23], [-0.57, 8.46, 31.78], [-4.72, 8.84, 31.42], [3.21, 4.39, 41.49], [-0.94, 4.78, 41.23], [0.24, 7.01, 41.02], [1.27, 3.72, 40.18], [-0.12, 5.48, 38.74], [4.41, 3.9, 38.44], [2.06, 4.13, 37.72], [1.68, 6.76, 37.31], [1.52, 2.25, 35.87], [1.19, 4.89, 35.36], [-1.19, 5.18, 34.75], [3.32, 3.51, 34.39], [1.99, 5.23, 32.88], [-1.7, 6.07, 32.17], [4.29, 4.29, 31.92], [0.13, 4.55, 31.43], [6.83, 6.48, 41.49], [2.68, 6.87, 41.23], [3.86, 9.1, 41.02], [4.89, 5.81, 40.18], [3.5, 7.57, 38.74], [8.03, 5.99, 38.44], [5.68, 6.22, 37.72], [5.3, 8.85, 37.31], [5.15, 4.37, 35.81], [4.81, 7.0, 35.34], [2.46, 7.19, 34.63], [6.98, 5.67, 34.37], [5.72, 7.54, 32.93], [1.86, 8.41, 31.25], [7.92, 6.4, 31.93], [3.62, 6.83, 31.93], [-0.41, 2.3, 41.49], [7.51, 2.69, 41.23], [8.68, 4.92, 41.02], [9.71, 1.63, 40.18], [8.33, 3.39, 38.74], [0.79, 1.81, 38.44], [10.5, 2.04, 37.72], [-1.94, 4.67, 37.31], [9.94, 0.21, 35.86], [9.64, 2.81, 35.34], [7.28, 3.04, 34.7], [-0.28, 1.51, 34.37], [-1.57, 3.31, 32.89], [6.74, 4.1, 32.14], [0.64, 2.08, 31.91], [8.54, 2.51, 31.67], [8.04, 0.21, 41.49], [3.89, 0.6, 41.23], [5.06, 2.83, 41.02], [0.06, 9.99, 40.18], [4.71, 1.3, 38.74], [3.21, 10.17, 38.44], [0.85, 10.4, 37.72], [6.5, 2.58, 37.31], [0.37, 8.51, 35.77], [6.05, 0.69, 35.38], [3.69, 0.96, 34.73], [2.23, 9.75, 34.29], [6.88, 1.05, 32.97], [3.1, 1.97, 32.13], [9.05, 0.05, 31.84], [5.05, 0.57, 31.44]], "largest_force_eV_per_A": 0.034}, "notes_on_the_results": {"warnings": ["The Fermi level has reached r²SCAN's own conduction band, whose carriers hold it back, so the barriers are less sure. The edges are read just behind the relaxed atoms.", "A negative barrier's size isn't reliable, since the edges were corrected after the charge had settled, and the k-mesh misses the band's extremum. It means that there is little or no barrier, and that the other is about the gap.", "The crystals have begun to react or mix, and the values include that. These atoms have lost at least half of their shortest bonds to their own crystal, and are bonded to the other: 1 Ga of Ga (from Ga to Se)."]}, "run_times": ["structure search with the learned potential PET-MAD and D3 (188 atoms): 267 s on 16 vCPUs (AMD EPYC).", "r²SCAN+rVV10 potentials and edges of a bulk crystal in our DFT code (4 atoms): 8 s on 16 vCPUs (Intel Xeon).", "HSE06 band edges of a bulk crystal in our DFT code (4 atoms): 13 s on 16 vCPUs (AMD EPYC).", "r²SCAN+rVV10 relaxation of a slab in our DFT code, 3 runs (80 to 188 atoms): 75 to 1,126 s each on 16 vCPUs (AMD EPYC, Intel Xeon).", "r²SCAN+rVV10 single point of a slab in our DFT code (188 atoms): 532 s on 60 vCPUs (AMD EPYC).", "r²SCAN+rVV10 single point of a slab in our DFT code, 2 runs (80 to 108 atoms): 141 to 246 s each on 16 vCPUs (AMD EPYC, Intel Xeon)."]}